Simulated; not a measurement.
{"reaction": "Al(OH)2Cl + H2O → Al(OH)3 + HCl", "what": "Protolysis in the gas: the OH of H2O takes the place of Cl on Al, and that leaves with its H.", "about": "One reaction of two uncharged molecules in the gas. The first is a precursor for atomic layer or chemical vapour deposition, a fragment of one or the product of its earlier exchanges, and the other a co-reactant, etchant, by-product or radical that it may meet. Such reactions run where doses overlap, and are only analogues of those on a surface. The reaction was listed by rule, so the same pair may react faster in another way, and its molecules may never have been made. Each is taken as a monomer, though some, such as BH3 and many of Al's, dimerise. Formulas show which atoms are joined, and no multiple bonds.", "method": {"program": "PySCF 2.15.1, in Gaussian basis sets with density fitting. Elements beyond Kr have scalar-relativistic core potentials, and lighter ones no relativity.", "search": "The learned potential OrbMol-v2 searched each molecule's shapes, conformers and spins. It sought the path from random guesses with the bonds half made, and by drawing the free molecules together, and followed each saddle down on both sides. Isomers of one complex are taken to interconvert freely.", "structures": "The lowest few forms of each molecule and the lowest path's saddles were relaxed in ωB97X-D3(BJ), in def2-TZVP with def2-SVP on C and H. So were that path's intermediates, and the reactants' complex and the deepest one where the potential binds them by over 34 kJ/mol, in one whole spin. That functional also gave the harmonic vibrations (by finite differences), the dipoles, the Mayer bond orders and the Hirshfeld charges, whose free atoms are spherical, spin-restricted Hartree–Fock ones.", "energies": "Single points on those structures in def2-TZVPD, with no counterpoise correction. ωB97M-V is the main method, and each molecule has the spin that is lowest in it. Open shells are unrestricted, and so is a singlet saddle, pair's complex or molecule with a partly filled d shell, where ωB97X-D3(BJ) finds that lower. Those states were tested for stability only in that functional, from which the others start. The d⁰ molecules of Cr, Ru and Os were tested too, unless a doubt says otherwise, but are taken as open shells only where all four functionals prefer that by 8 kJ/mol or more, since exact exchange favours it. Other singlet molecules are restricted and untested. r²SCAN has no exact exchange, and usually puts barriers too low. Spin–orbit coupling is left out, but for the levels of free O, OH and halogen atoms, which are from separate first-order PBE0 runs in our DFT code.", "CCSD(T)": "On restricted Hartree–Fock orbitals with a frozen core, in def2-TZVPP, plus MP2's change on going to def2-QZVPP. It isn't extrapolated to a complete basis. Transition metals' outer s and p shells, and the d shells of Ga to Br and In to I, are correlated in these valence bases with no counterpoise correction, which overbinds their saddles and complexes (by up to 26 kJ/mol, or 39%, in a few tests in MP2).", "thermal_terms": "Ideal gases at 1 bar, of rigid rotors with unscaled harmonic vibrations, each in one conformer. The entropy of modes under about 100 cm⁻¹ is damped by Grimme's formula. All the methods share these terms.", "rates": "Transition-state theory from the free reactants over each saddle, with Eckart's tunnelling. That is in series with their meeting, as hard spheres 5 Å across, and with the products' parting, by detailed balance with such a meeting (or for a single product, with its falling apart at kT/h). They're forward rates, in the limit of high pressure, with any complex in a steady state. An error of 10 kJ/mol changes one eightfold at 300 °C. The shared entropies' error can be tenfold too, and isn't in the spread."}, "known_errors": ["Against measurements on small molecules, ωB97M-V missed three of our five marks. Its reaction enthalpies are off by 7 kJ/mol on average (8%) in 27 cases with no transition metal, which passed, and by 20 (24%) in 14 with one, which missed. Its 16 rates of abstraction are off threefold on average, which passed. Its 12 other rates are off twentyfold, and their changes between like cases by 106%, which missed. The worst are its only two of transition metals: Ti(NMe2)4 with NH3 is ten million times too slow, for no known reason, and Fe(CO)4 with H2, which changes spin, 20,000 times too fast. Its 20 activation energies are off by 7 kJ/mol (42%), which missed. In that order CCSD(T), which lacks that Ti case, is off by 6%, 16%, elevenfold, eightfold and 21%. Four more cases have no calculated rate. Nearly all the rates are of silanes and germanes, and none is of Mo, W, Ru, Rh or Ir, nor of an exchange between centres, a silylation, an addition to an oxo or a transfer of O.", "In 47 random cases with a rate, most of them small, a separate search from other random starts gave one over ten times higher in 1 (2%), by 300,000 times, and over ten times lower in 2.", "DFT refines only the potential's lowest saddle for a stage, unless that fails. "], "molecules": {"Al(OH)2Cl": {"spin": "singlet", "reacting_bonds": ["Al–Cl 2.08 Å, order 1.20"], "charges_e": ["Al +0.67"], "dipole_D": 1.82, "symmetry_number": 1}, "H2O": {"spin": "singlet", "reacting_bonds": ["H–O 0.96 Å, order 1.00"], "dipole_D": 2.05, "symmetry_number": 2}, "Al(OH)3": {"spin": "singlet", "reacting_bonds": ["Al–O 1.69 Å, order 1.23"], "charges_e": ["Al +0.72"], "dipole_D": 0.0, "symmetry_number": 3}, "HCl": {"spin": "singlet", "reacting_bonds": ["H–Cl 1.28 Å, order 0.99"], "dipole_D": 1.26, "symmetry_number": 1}}, "reaction_enthalpy_at_298_K_kJ_mol": {"ωB97M-V": 20.2, "PW6B95-D3(BJ)": 21.7, "PBE0-D3(BJ)": 25.1, "r²SCAN-D4": 21.5, "CCSD(T)": 19.4, "range": "5.7 kJ/mol, 26% of their mean size", "signs": "agree"}, "of_which_zero_point_kJ_mol": -6.2, "reaction_entropy_at_298_K_J_mol_K": -16.1, "ωB97M-V_reaction_free_energy_at_1_bar_kJ_mol": {"100 °C": 26.2, "200 °C": 27.6, "300 °C": 28.9, "400 °C": 30.1}, "paths": [{"whole_spin": "singlet", "tries": 76, "path": "The lowest found. A lower one may exist.", "stages": [{"no_barrier": "On the potential the free products can fall together into the reactants' complex with no barrier. ωB97X-D3(BJ) single points at 18 places on that approach, from +0 to -142 kJ/mol over those molecules in their lowest spins, show none over 4 kJ/mol, though one between two of them wouldn't show, and that functional and basis tend to bind more than ωB97M-V does."}], "lowest_complexes_found": [{"what": "the reactants' complex", "enthalpy_over_the_free_reactants_at_298_K_kJ_mol": {"ωB97M-V": -97.6, "PW6B95-D3(BJ)": -95.7, "PBE0-D3(BJ)": -96.7, "r²SCAN-D4": -100.1, "range": "4.4 kJ/mol, 5% of their mean size", "signs": "agree"}, "entropy_at_298_K_J_mol_K": -134.3, "parting": ["Al–Cl 2.14 Å, order 1.08", "H–O 0.97 Å, order 0.94"], "forming": ["Al–O 1.96 Å, order 0.54", "H–Cl 2.82 Å, order 0.00"], "charge_on_the_first_reactants_atoms_e": -0.28}]}], "rates": {"no_saddle": "The methods enter only by the reaction's free energy, so their agreement says nothing of the rate's error.", "°C": [100, 200, 300, 400], "log10_rate_constant_cm3_per_molecule_and_s": {"ωB97M-V": [-13.0, -12.4, -11.9, -11.6], "PW6B95-D3(BJ)": [-13.2, -12.5, -12.0, -11.7], "PBE0-D3(BJ)": [-13.7, -12.9, -12.3, -11.9], "r²SCAN-D4": [-13.2, -12.5, -12.0, -11.7], "CCSD(T)": [-12.9, -12.3, -11.8, -11.5], "range": [0.8, 0.6, 0.5, 0.4]}, "ωB97M-V_log10_chance_per_collision": [-3.8, -3.2, -2.7, -2.4], "ωB97M-V_limited_at_300_°C_by": "the products' parting, so this is only a ceiling, and the need to line up can make the real rate far lower"}, "run_times": ["search over shapes, conformers and spins, with the learned potential OrbMol-v2, 4 runs (2 to 7 atoms): 10 to 30 s each on 4 vCPUs (AMD EPYC, Intel Xeon).", "ωB97X-D3(BJ) relaxations and vibrations, and single points in four functionals, in PySCF, 4 runs (2 to 7 atoms): 8 to 240 s each on 4 vCPUs (AMD EPYC, Intel Xeon).", "search for a reaction's path, with the learned potential OrbMol-v2 (9 atoms): 156 s on 16 vCPUs (AMD EPYC).", "ωB97X-D3(BJ) single points along a path, in PySCF (9 atoms): 95 s on 8 vCPUs (AMD EPYC).", "ωB97X-D3(BJ) relaxation of a complex, its vibrations, and single points in four functionals, in PySCF (9 atoms): 199 s on 8 vCPUs (AMD EPYC).", "CCSD(T) in a triple-zeta basis, and MP2 in that and a quadruple-zeta one, in PySCF, 4 runs (2 to 7 atoms): 4 to 182 s each on 4 vCPUs (AMD EPYC)."]}